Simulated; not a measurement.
{"material": "Pm-3m Ca₃PN(110) on F-43m AlP(110)", "family": "junctions of semiconductors and insulators", "design": {"substrate": "AlP", "film": "Ca3PN", "fit": 1}, "method": "One abrupt interface between two stoichiometric slabs in vacuum, at 0 K, with the film strained to the substrate. Indices are on the axes of each space group's standard setting. Each crystal was relaxed beforehand in r²SCAN+rVV10 in VASP. The learned potential PET-MAD ranked its faces and endings, and with D3 chose the arrangement, and but for magnetic metals and some other magnets set the film's thinning and inner displacements and each slab's far face, which DFT holds as they are. r²SCAN+rVV10 in our DFT code (PAW, 480 eV, dipole correction) relaxed up to 6 Å on each side of the interface, and the same atoms of each slab alone, for up to three pairs of endings. The values are those of the pair with the highest work of separation less the cost of its two cuts, which is the potential's less what the bare slabs gain in DFT. Band edges are those of the unstrained bulk crystals in HSE06, plus any spin–orbit shift from r²SCAN in VASP, lined up by the atoms' potentials in each slab's middle, and followed to the interface along any field there.", "check_against_measurements": {"summary": "The valence offsets were compared with published measurements on 103 pairs, whatever face was measured, and the conduction offsets on 40, many of them derived from measured gaps. They were 0.91 and 0.93 eV off (root mean square). Half of the valence offsets were within 0.38 eV, but 19 missed by over 1 eV, and the worst by 3.9 eV. Sorted afterwards, those with a face that is said to be made neutral by a partly filled plane, or with a warning of a field, did no better than predicting no change, and those with a gap of over 6 eV were about 1.2 eV off. The work and the dipole are unchecked. About a fifth of the library was added after this comparison: most of its magnets, ordered alloys and semimetals, every crystal of over 24 atoms, and those with Pr, Nd or a noble gas.", "properties": {"valence offset": {"bar": "missed, with a mean error in a change of 0.92 eV, against a bar of 0.35 and 1.76 for predicting no change", "least_change_taken_as_resolved": "0.95 eV"}, "conduction offset": {"bar": "missed, with a mean error in a change of 0.70 eV, against a bar of 0.35 and 1.42 for predicting no change", "least_change_taken_as_resolved": "0.95 eV"}}}, "known_limit": "Our DFT code often warns that a k-mesh, which is shifted off Γ, lacks the crystal's symmetry. For 107 bulk crystals with that warning, the HSE06 gaps were within 0.1 eV of VASP's. Its effect on the slabs is untested.", "warnings": ["Nothing tests how far the two crystals would react in time, or whether this interface could be grown. Other faces, endings or oxygen contents can give very different values."], "caution": "Some of these results are doubtful; see the notes after them.", "substrate": {"formula": "AlP", "space_group": "F-43m", "lattice_lengths_A": [5.464, 5.464, 5.464], "face": "(110)", "cells_in_the_ending": 1, "outer_planes_before_relaxing": "AlP, AlP at 1.9 Å", "on_the_relaxed_bare_face": "each element's outermost atom lies at a depth of 0.0 Å for P and 0.6 Å for Al", "hse06_gap_eV": 2.27, "r2scan_rvv10_gap_without_spin_orbit_coupling_eV": 1.86, "spin_orbit_coupling_included": false, "bare_ionisation_energy_eV": 6.29, "bare_electron_affinity_eV": 4.02}, "film": {"formula": "Ca3PN", "space_group": "Pm-3m", "lattice_lengths_A": [4.697, 4.697, 4.697], "face": "(110)", "cells_in_the_ending": 1, "outer_planes_before_relaxing": "Ca, CaPN at 1.7 Å (the cut goes through a plane of Ca₂, and leaves it partly filled, with Ca)", "on_the_relaxed_bare_face": "each element's outermost atom lies at a depth of 0.0 Å for Ca, 1.1 Å for N and 1.3 Å for P", "note": "The lattice lengths are the unstrained crystal's, and the bare levels the strained film's.", "hse06_gap_eV": 1.62, "r2scan_rvv10_gap_without_spin_orbit_coupling_eV": 1.11, "spin_orbit_coupling_included": false, "bare_ionisation_energy_eV": 2.24, "bare_electron_affinity_eV": 0.62}, "fit": "2 cells of Ca₃PN(110) on 3 of AlP(110), with [1-10] along [1-1-2], in 63.3 Å² and 130 atoms; the film is strained by +0.7% and +0.7% in the plane and −0.3% along its normal", "values": {"valence_offset_eV": 1.64, "conduction_offset_eV": 0.99, "work_of_separation_J_per_m2": 0.98, "shortest_distance_across_A": 1.84, "interface_dipole_eV": -2.41, "alignment": "staggered (type II), with the lower conduction edge in AlP and the higher valence edge in Ca₃PN"}, "standard_errors": {}, "definitions": {"valence_offset_eV": "The film's valence edge less the substrate's.", "conduction_offset_eV": "The film's conduction edge less the substrate's.", "work_of_separation_J_per_m2": "The energy to part the interface into two relaxed slabs, with the film still strained.", "shortest_distance_across_A": "The shortest distance between an atom of the substrate and one of the film.", "interface_dipole_eV": "How far joining raises the film's levels against the substrate's, from where a common vacuum level puts them."}, "search": ["the learned potential PET-MAD, with D3's dispersion, relaxed 32 placings, and has a work of separation of 0.77 J/m² for this one", "AlP ends, before relaxing and in one cell of its face, in AlP, AlP at 1.9 Å", "Ca₃PN ends, before relaxing and in one cell of its face, in Ca, CaPN at 1.7 Å (the cut goes through a plane of Ca₂, and leaves it partly filled, with Ca)"], "other_endings": [], "bonding": "shortest distance across 1.84 Å (N–Al, the film's atom first); contacts within 1.17 times their covalent radii and 0.7 Å of both atoms' shortest: N–Al 1.6 per nm² at 1.84 Å, Ca–P 6.3 per nm² at 2.63–3.11 Å", "structure": {"cell_A": [[3.863, 5.464, 0.0], [-7.727, 5.464, 0.0], [0.0, 0.0, 56.0]], "symbols": "Al P Al P Al P Al P Al P Al P Al P Al P Al P Al P Al P Al P Al P Al P Al P Al P Al P Al P Al P Al P Al P Al P Al P Al P Al P Al P Al P Al P Al P Al P Ca Ca P N Ca Ca Ca P N Ca Ca Ca P N Ca Ca Ca P N Ca Ca Ca P N Ca Ca Ca P N Ca Ca Ca P N Ca Ca Ca P N Ca Ca Ca P N Ca Ca Ca P N Ca Ca Ca P N Ca Ca Ca P N Ca Ca Ca P N Ca Ca Ca P N Ca", "substrate_atoms": 60, "positions_from_the_learned_potential_A": [[-1.94, 7.79, 7.57], [-3.87, 6.69, 6.96], [-3.86, 5.47, 8.98], [-1.93, 9.56, 9.08], [-1.93, 8.18, 11.01], [-3.86, 6.81, 10.97], [-3.86, 5.46, 12.92], [-5.8, 4.1, 12.92], [-1.93, 8.2, 14.85], [-3.86, 6.83, 14.85], [-3.86, 5.46, 16.78], [-5.8, 4.1, 16.78], [-1.93, 8.2, 18.72], [-3.86, 6.83, 18.72], [-3.87, 5.47, 20.61], [-1.93, 9.55, 20.69], [-1.94, 8.24, 22.65], [-3.88, 6.87, 22.58], [-3.88, 5.05, 23.99], [-1.92, 9.44, 24.75], [-5.8, 7.79, 7.57], [-0.0, 1.22, 6.96], [-0.0, 0.0, 8.98], [1.93, 4.1, 9.08], [-5.79, 8.18, 11.01], [0.0, 1.34, 10.97], [0.0, 0.0, 12.92], [1.93, 4.1, 12.92], [1.93, 2.73, 14.85], [0.0, 1.37, 14.85], [0.0, 0.0, 16.78], [1.93, 4.1, 16.78], [1.93, 2.73, 18.72], [-0.0, 1.37, 18.72], [-3.86, 10.91, 20.61], [1.93, 4.09, 20.7], [1.91, 2.75, 22.65], [0.01, 1.33, 22.58], [-3.88, 10.55, 24.15], [1.89, 3.97, 24.74], [-1.94, 2.33, 7.57], [-0.0, 6.69, 6.96], [-0.0, 5.47, 8.98], [-1.93, 4.1, 9.08], [-1.93, 2.72, 11.01], [0.0, 6.81, 10.97], [-0.0, 5.46, 12.92], [-1.93, 4.1, 12.92], [-1.93, 2.73, 14.85], [0.0, 6.83, 14.85], [-0.0, 5.46, 16.78], [-1.93, 4.1, 16.78], [-1.93, 2.73, 18.72], [0.0, 6.83, 18.72], [-0.01, 5.45, 20.59], [-1.93, 4.1, 20.64], [-1.91, 2.68, 22.5], [-0.01, 6.86, 22.53], [0.01, 5.11, 23.99], [-1.93, 3.95, 24.45], [-5.25, 7.05, 49.04], [-1.98, 7.57, 47.97], [-3.96, 4.78, 47.71], [-4.12, 8.65, 47.97], [-6.78, 4.88, 46.55], [-4.83, 7.64, 46.01], [-4.06, 4.63, 44.63], [-2.08, 7.44, 44.57], [-5.95, 6.05, 44.64], [-5.0, 7.4, 43.0], [-3.07, 10.13, 43.0], [-2.1, 7.4, 41.34], [-4.03, 4.66, 41.34], [-4.03, 8.76, 41.34], [-3.07, 10.13, 39.68], [-5.0, 7.4, 39.68], [-4.03, 4.66, 38.03], [-2.1, 7.4, 38.03], [-5.97, 6.03, 38.03], [-5.0, 7.4, 36.37], [-3.07, 10.13, 36.37], [-2.1, 7.4, 34.71], [-4.03, 4.66, 34.71], [-4.03, 8.76, 34.71], [-3.07, 10.13, 33.06], [-5.0, 7.4, 33.06], [-4.13, 4.52, 31.43], [-2.09, 7.44, 31.67], [-5.94, 6.04, 31.41], [-4.63, 7.47, 29.94], [-6.81, 4.86, 29.47], [-1.81, 7.82, 27.54], [-3.98, 4.78, 28.42], [-4.04, 8.63, 28.04], [-5.26, 7.1, 26.87], [-1.39, 4.32, 49.04], [1.88, 4.84, 47.97], [-0.1, 2.05, 47.71], [-0.26, 5.91, 47.97], [-2.92, 2.15, 46.55], [-0.97, 4.91, 46.01], [-0.2, 1.9, 44.63], [1.79, 4.71, 44.57], [-2.09, 3.32, 44.64], [-1.14, 4.66, 43.0], [0.79, 7.4, 43.0], [1.76, 4.66, 41.34], [-0.17, 1.93, 41.34], [-0.17, 6.03, 41.34], [0.79, 7.4, 39.68], [-1.14, 4.66, 39.68], [-0.17, 1.93, 38.03], [1.76, 4.66, 38.03], [-2.1, 3.3, 38.03], [-1.14, 4.66, 36.37], [0.79, 7.4, 36.37], [1.76, 4.66, 34.71], [-0.17, 1.93, 34.71], [-0.17, 6.03, 34.71], [0.79, 7.4, 33.06], [-1.14, 4.66, 33.06], [-0.1, 2.02, 31.3], [1.74, 4.69, 31.56], [-2.09, 3.34, 31.4], [-1.13, 5.13, 30.04], [-2.89, 2.11, 29.48], [1.89, 4.83, 27.88], [-0.1, 1.91, 28.28], [-0.26, 5.99, 28.07], [-1.42, 4.23, 27.16]], "relaxed_positions_A": [[-1.94, 7.79, 7.57], [-3.87, 6.69, 6.96], [-3.86, 5.47, 8.98], [-1.93, 9.56, 9.08], [-1.93, 8.18, 11.01], [-3.86, 6.81, 10.97], [-3.86, 5.46, 12.92], [-5.8, 4.1, 12.92], [-1.93, 8.2, 14.85], [-3.86, 6.83, 14.85], [-3.86, 5.46, 16.78], [-5.8, 4.1, 16.78], [-1.93, 8.2, 18.72], [-3.86, 6.83, 18.72], [-3.87, 5.47, 20.64], [-1.93, 9.54, 20.68], [-1.9, 8.19, 22.65], [-3.92, 6.91, 22.59], [-3.86, 5.07, 24.0], [-1.95, 9.5, 24.68], [-5.8, 7.79, 7.57], [-0.0, 1.22, 6.96], [-0.0, 0.0, 8.98], [1.93, 4.1, 9.08], [-5.79, 8.18, 11.01], [0.0, 1.34, 10.97], [0.0, 0.0, 12.92], [1.93, 4.1, 12.92], [1.93, 2.73, 14.85], [0.0, 1.37, 14.85], [0.0, 0.0, 16.78], [1.93, 4.1, 16.78], [1.93, 2.73, 18.72], [0.0, 1.37, 18.72], [-3.86, 10.91, 20.64], [1.9, 4.11, 20.66], [1.86, 2.81, 22.64], [-0.01, 1.36, 22.58], [-3.92, 10.58, 24.17], [1.86, 4.01, 24.68], [-1.94, 2.33, 7.57], [-0.0, 6.69, 6.96], [-0.0, 5.47, 8.98], [-1.93, 4.1, 9.08], [-1.93, 2.72, 11.01], [0.0, 6.81, 10.97], [0.0, 5.46, 12.92], [-1.93, 4.1, 12.92], [-1.93, 2.73, 14.85], [0.0, 6.83, 14.85], [0.0, 5.46, 16.78], [-1.93, 4.1, 16.78], [-1.93, 2.73, 18.72], [0.0, 6.83, 18.72], [-0.02, 5.51, 20.74], [-1.94, 4.11, 20.61], [-1.97, 2.69, 22.5], [0.0, 6.8, 22.78], [0.01, 5.58, 25.0], [-1.82, 4.16, 24.24], [-5.15, 7.05, 48.86], [-1.88, 7.58, 47.78], [-3.86, 4.78, 47.53], [-4.02, 8.65, 47.78], [-6.68, 4.89, 46.37], [-4.73, 7.65, 45.83], [-3.96, 4.63, 44.45], [-1.98, 7.45, 44.39], [-5.85, 6.05, 44.46], [-4.9, 7.4, 42.81], [-2.97, 10.13, 42.81], [-2.0, 7.4, 41.15], [-3.94, 4.67, 41.15], [-3.94, 8.77, 41.15], [-2.97, 10.13, 39.5], [-4.9, 7.4, 39.5], [-3.94, 4.67, 37.84], [-2.0, 7.4, 37.84], [-5.87, 6.03, 37.84], [-4.9, 7.4, 36.18], [-2.97, 10.13, 36.18], [-2.0, 7.4, 34.53], [-3.94, 4.67, 34.53], [-3.94, 8.77, 34.53], [-2.97, 10.13, 32.87], [-4.9, 7.4, 32.87], [-4.05, 4.55, 31.3], [-1.93, 7.39, 31.33], [-5.85, 6.03, 31.22], [-4.54, 7.38, 29.68], [-6.76, 4.77, 29.34], [-1.81, 7.84, 27.17], [-3.92, 4.68, 28.27], [-3.99, 8.58, 27.81], [-5.28, 7.11, 26.62], [-1.29, 4.32, 48.86], [1.98, 4.85, 47.78], [0.0, 2.05, 47.53], [-0.16, 5.92, 47.78], [-2.82, 2.16, 46.37], [-0.87, 4.92, 45.83], [-0.1, 1.9, 44.45], [1.89, 4.72, 44.39], [-1.99, 3.32, 44.46], [-1.04, 4.67, 42.81], [0.89, 7.4, 42.81], [1.86, 4.67, 41.15], [-0.07, 1.94, 41.15], [-0.07, 6.03, 41.15], [0.89, 7.4, 39.5], [-1.04, 4.67, 39.5], [-0.07, 1.94, 37.84], [1.86, 4.67, 37.84], [-2.0, 3.3, 37.84], [-1.04, 4.67, 36.18], [0.89, 7.4, 36.18], [1.86, 4.67, 34.53], [-0.07, 1.94, 34.53], [-0.07, 6.03, 34.53], [0.89, 7.4, 32.87], [-1.04, 4.67, 32.87], [0.02, 2.0, 31.12], [1.74, 4.77, 31.17], [-1.99, 3.34, 31.16], [-1.14, 4.91, 29.73], [-2.86, 2.03, 29.54], [2.04, 4.78, 27.56], [-0.09, 1.83, 28.14], [-0.25, 5.83, 26.8], [-1.62, 3.82, 26.84]], "largest_force_eV_per_A": 0.034}, "notes_on_the_results": {"warnings": ["Ca₃PN's bare levels, and so the dipole, are those of its partly filled plane, and may be far from a real surface's. So may the line-up, where the crystals hardly bond."]}, "run_times": ["structure search with the learned potential PET-MAD and D3 (130 atoms): 306 s on 16 vCPUs (AMD EPYC).", "r²SCAN+rVV10 potentials and edges of a bulk crystal in our DFT code, 2 runs (2 to 5 atoms): 4 to 12 s each on 16 vCPUs (AMD EPYC).", "HSE06 band edges of a bulk crystal in our DFT code, 2 runs (2 to 5 atoms): 4 to 7 s each on 16 vCPUs (AMD EPYC).", "r²SCAN+rVV10 relaxation of a slab in our DFT code, 3 runs (60 to 130 atoms): 21 to 547 s each on 16 vCPUs (AMD EPYC).", "r²SCAN+rVV10 single point of a slab in our DFT code, 3 runs (60 to 130 atoms): 29 to 133 s each on 16 vCPUs (AMD EPYC, Intel Xeon)."]}